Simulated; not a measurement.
{"series": "Adsorption of H2S on fluorinated SiO₂, beyond DFT", "what_changes": "its form and face", "about": "These values are gathered from the members' own records, and the series may have further members that aren't given here. A pair of members is compared in the methods that have both. The methods disagree on it if two put it in opposite orders, each by more than any stated margin, and it's otherwise too close to tell if one is within that margin. Signs are counted likewise. A percentage is null where the mean size is within the margin. Agreement between methods doesn't show that they're right.", "quantities": [{"quantity": "adsorption energy, in eV", "methods_and_checks": ["Plane-wave PAW DFT, with one adsorbate in a periodic slab's cell. A learned potential proposed the poses, r²SCAN+rVV10 relaxed the best, and the other functionals took its lowest structure, which they relaxed again on metals and left as it was elsewhere, so another form may be lower in them. Each value is for the lowest structure found in which the adsorbate stays whole, counted from the clean slab and the free adsorbate, and is negative for binding. A member that reacted in every start, or in effect in its lowest structure, is missing. Reactions weren't searched for and no barrier was calculated, so a member with no remark on a lower product may be only metastable too. Members can also differ in their cell, as each one's coverage shows, and unlike surfaces in their slab's thickness and in how fully they're ended. The methods beyond DFT are single points on r²SCAN+rVV10's structures. The RPA takes the whole slab and PBEsol's orbitals, and rSE adds renormalised single excitations. A CCSD(T)-corrected value is RPA+rSE's on the slab, or failing that r²SCAN+rVV10's, plus CCSD(T)'s difference from it on a capped cluster."], "members": [{"member": "α-quartz SiO₂(0001) with 9.7 F per nm²", "note": "0.7 per nm²; no bond to the surface; in r²SCAN+rVV10 its class is unchecked against measurements; in CCSD(T) its class is unchecked against measurements", "CCSD(T)-corrected": -0.18, "RPA+rSE": -0.19, "RPA": -0.13, "r²SCAN+rVV10": -0.23, "rev-vdW-DF2": -0.17, "RPBE-D3": -0.17, "HSE06-D3": -0.22, "ωB97M-V": -0.22}, {"member": "α-cristobalite SiO₂(101) with 4.9 F per nm²", "note": "0.6 per nm²; no bond to the surface; in r²SCAN+rVV10 its class is unchecked against measurements; in CCSD(T) its class is unchecked against measurements", "CCSD(T)-corrected": -0.21, "RPA+rSE": -0.22, "RPA": -0.17, "r²SCAN+rVV10": -0.25, "rev-vdW-DF2": -0.21, "RPBE-D3": -0.22, "HSE06-D3": -0.27, "ωB97M-V": -0.25}, {"member": "amorphous SiO₂ with 4.1 F per nm²", "note": "0.7 per nm²; no bond to the surface, reaching below the outermost atoms; counted from a metastable form of the clean slab; in r²SCAN+rVV10 its class is unchecked against measurements; in CCSD(T) its class is unchecked against measurements", "CCSD(T)-corrected": -0.25, "RPA+rSE": -0.26, "RPA": -0.19, "r²SCAN+rVV10": -0.29, "rev-vdW-DF2": -0.26, "RPBE-D3": -0.27, "HSE06-D3": -0.35, "ωB97M-V": -0.31}], "agreement": {"margin": 0.05, "all methods": {"on_each_member's_sign": {"agree": 3, "disagree": 0}, "on_each_pair's_order": {"agree": 1, "disagree": 0, "too_close_to_tell": 2}}, "RPA+rSE against CCSD(T)-corrected": {"on_each_member's_sign": {"agree": 3, "disagree": 0}, "on_each_pair's_order": {"agree": 1, "disagree": 0, "too_close_to_tell": 2}, "mean_difference": -0.01, "mean_absolute_difference_as_percent_of_the_mean_size": 4.7, "mean_absolute_difference_in_changes_between_members_as_percent_of_their_mean_size": null}, "RPA against CCSD(T)-corrected": {"on_each_member's_sign": {"agree": 3, "disagree": 0}, "on_each_pair's_order": {"agree": 1, "disagree": 0, "too_close_to_tell": 2}, "mean_difference": 0.05, "mean_absolute_difference_as_percent_of_the_mean_size": 23.4, "mean_absolute_difference_in_changes_between_members_as_percent_of_their_mean_size": null}, "r²SCAN+rVV10 against CCSD(T)-corrected": {"on_each_member's_sign": {"agree": 3, "disagree": 0}, "on_each_pair's_order": {"agree": 1, "disagree": 0, "too_close_to_tell": 2}, "mean_difference": -0.0433, "mean_absolute_difference_as_percent_of_the_mean_size": 20.3, "mean_absolute_difference_in_changes_between_members_as_percent_of_their_mean_size": null}, "rev-vdW-DF2 against CCSD(T)-corrected": {"on_each_member's_sign": {"agree": 3, "disagree": 0}, "on_each_pair's_order": {"agree": 1, "disagree": 0, "too_close_to_tell": 2}, "mean_difference": 0.0, "mean_absolute_difference_as_percent_of_the_mean_size": 3.1, "mean_absolute_difference_in_changes_between_members_as_percent_of_their_mean_size": null}, "RPBE-D3 against CCSD(T)-corrected": {"on_each_member's_sign": {"agree": 3, "disagree": 0}, "on_each_pair's_order": {"agree": 1, "disagree": 0, "too_close_to_tell": 2}, "mean_difference": -0.00667, "mean_absolute_difference_as_percent_of_the_mean_size": 6.2, "mean_absolute_difference_in_changes_between_members_as_percent_of_their_mean_size": null}, "HSE06-D3 against CCSD(T)-corrected": {"on_each_member's_sign": {"agree": 3, "disagree": 0}, "on_each_pair's_order": {"agree": 1, "disagree": 0, "too_close_to_tell": 2}, "mean_difference": -0.0667, "mean_absolute_difference_as_percent_of_the_mean_size": 31.2, "mean_absolute_difference_in_changes_between_members_as_percent_of_their_mean_size": null}, "ωB97M-V against CCSD(T)-corrected": {"on_each_member's_sign": {"agree": 3, "disagree": 0}, "on_each_pair's_order": {"agree": 1, "disagree": 0, "too_close_to_tell": 2}, "mean_difference": -0.0467, "mean_absolute_difference_as_percent_of_the_mean_size": 21.9, "mean_absolute_difference_in_changes_between_members_as_percent_of_their_mean_size": null}}}]}